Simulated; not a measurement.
{"property": "nucleation of a metal on a surface: a small cluster, flat against heaped", "metal": "In", "atoms": 2, "substrate": "bare C54-TiSi₂(001)", "series": ["In clusters on bare C54-TiSi₂(001), by the number of atoms", "Clusters of 2 atoms on bare C54-TiSi₂(001), by the metal", "Clusters of 2 In atoms, by the substrate"], "slab": "The slab was cut from the bulk crystal, with 4 atomic layers. The lowest 2 are held at the bulk's places. Its cell has 96 atoms. This four-layer slab takes a slight (2×1) distortion, which is calculated and not a measured one. This clean face is only metastable. ", "method": "Plane-wave PAW DFT, with a dipole correction, a 3×3 k-mesh and 0.15 eV of Gaussian smearing, from which the energies are extrapolated to none. r²SCAN+rVV10 (cutoff 450 eV) chose the structures. RPBE (420 eV) and PBEsol (420 eV) relaxed those again wherever they give a value, with no wider search. All are on r²SCAN+rVV10's lattice. In the DFT code each final energy had a search for lower electronic states with collinear spins, which doesn't try every magnetic order. There is no spin–orbit, zero-point or thermal term, and no vibrations were calculated. The free atom is in each method's lowest state, which needn't be the real atom's.", "search": "The learned potentials PET-MAD-S v1.6.0 and PET-OMat-S v1.0.0 (with D3) and a third one relaxed 350 random, grown and altered starts, and any that split or came within 4.3 Å of its periodic image was dropped. r²SCAN+rVV10 at 450 eV on a 2×2 k-mesh shifted off Γ began to relax 15 of their low structures, and went on with 5, of which 5 had the full settings. A potential also chose some of the relaxations' steps, but every structure here ends on DFT's own forces (at most 0.06 eV/Å, or 0.08 in the other relaxed methods).", "definitions": "A cluster is heaped if an atom sits on top of others, or stands over 1.2 Å above one and clearly further from the slab, so an upright one counts. Any other is called flat, and can be tilted, puckered or even three-dimensional. Either may be a saddle. One under which a bond of the slab has parted counts apart, as reacted. Reactions, alloying and defects weren't searched for. But for their difference, the energies are of the lower of flat and heaped, and a positive binding is a gain.", "known_errors": "This method missed our own marks against measurements. In r²SCAN+rVV10, dimers' binding on metals had a median error of 47% (0.09 eV; always guessing the measured median gives 34%), too strong in 6 of 14, with the right sign in 10 of 11 changes over 0.1 eV. Lone atoms' binding, nearly all on metals, had a median error of 26% (0.53 eV; always guessing the measured median gives 15%), too strong in 21 of 26, with the right sign in 48 of 62 changes over 0.1 eV. Whether the flat cluster of six is the lower gave the observed wetting in 50 of 59 pairs, and wrongly said 'wets' in 9 and 'does not wet' in 0, while guessing that metals alone are wetted gets 50. No nitride, silica or passivated face was among these. A search of twice the effort from another seed, on 25 random pairs of this sort, ended over 0.1 eV lower for 8 of 129 structures and as much higher for 1 (by at most 1.2 eV, or 11% of that one's binding against free atoms). It found 6 forms that the first hadn't, and missed 3. With a denser mesh (and a metal one layer thicker) or a wider sheet, the binding per atom of 12 clusters of four against free atoms moved by at most 0.09 eV (2%). Heaped less flat moved by at most 0.11 eV (10% of its mean size), but for one case whose new search missed the lowest heap, by 2.0 eV.", "doubts": ["Some of these results are doubtful; see the notes after them."], "energies_eV": {"heaped less flat, for the whole cluster (positive if flat is lower)": {"r²SCAN+rVV10": 1.84, "RPBE": 1.36, "PBEsol": 1.83}, "binding per atom, against lone adatoms": {"r²SCAN+rVV10": 0.25, "RPBE": 0.19, "PBEsol": 0.25}, "binding of the last atom, against a lone adatom": {"r²SCAN+rVV10": 0.49, "RPBE": 0.37, "PBEsol": 0.49}, "binding per atom, against free atoms": {"r²SCAN+rVV10": 2.81, "RPBE": 2.1, "PBEsol": 2.87}}, "agreement_on_the_sign": {"heaped less flat, for the whole cluster (positive if flat is lower)": "all 3 methods agree", "binding per atom, against lone adatoms": "all 3 methods agree"}, "reacted_over_the_lowest_intact_in_r²SCAN+rVV10_eV": -0.08, "structures_in_r²SCAN+rVV10": {"surface_cell_ang": [[12.55, 0.0], [-1.76, 12.49]], "flat": {"shape": "a line", "raised_atoms": 0, "distances_between_neighbours_ang": [2.97], "each_atom's_nearest_in_the_slab_ang": ["Si 2.71, Si 2.78, Ti 3.07", "Si 2.68, Si 2.76"], "heights_over_the_clean_slab's_highest_atom_but_H_ang": [2.31, 2.27], "largest_move_of_a_slab_atom_but_H_ang": 0.22, "bader_charge_e": 0.03, "atoms'_Hirshfeld_moments_muB": [0.0, 0.0], "moment_of_the_cell_muB": 0.0, "work_function_eV": 4.13, "binding_within_the_cluster_lifted_off_and_frozen_eV": 1.41, "binding_of_that_frozen_cluster_to_the_slab_eV": 4.21, "distance_to_its_periodic_image_ang": 9.8, "atoms_from_its_middle_ang": ["In 1.40 0.49 0.02", "In -1.40 -0.49 -0.02"], "nearest_slab_atoms_ang": ["Si -2.05 -1.74 -2.30", "Si 2.66 -0.33 -2.23", "Si -0.16 0.51 -2.28", "Ti 1.78 2.40 -2.35", "Ti -2.93 0.86 -2.34"]}, "heaped": {"shape": "a line", "raised_atoms": 1, "distances_between_neighbours_ang": [2.85], "each_atom's_nearest_in_the_slab_ang": ["Si 5.20", "Si 2.64, Si 2.65"], "heights_over_the_clean_slab's_highest_atom_but_H_ang": [4.95, 2.1], "largest_move_of_a_slab_atom_but_H_ang": 0.09, "bader_charge_e": -0.04, "atoms'_Hirshfeld_moments_muB": [0.0, 0.0], "moment_of_the_cell_muB": 0.0, "work_function_eV": 3.62, "binding_within_the_cluster_lifted_off_and_frozen_eV": 1.37, "binding_of_that_frozen_cluster_to_the_slab_eV": 2.41, "distance_to_its_periodic_image_ang": 12.5, "atoms_from_its_middle_ang": ["In -0.01 0.00 1.43", "In 0.01 0.00 -1.43"], "nearest_slab_atoms_ang": ["Si 0.53 -1.52 -3.53", "Si -0.50 1.52 -3.53", "Ti -2.15 -0.82 -3.52", "Ti 2.17 0.81 -3.52"]}, "reacted": {"shape": "a line", "distances_between_neighbours_ang": [3.53], "each_atom's_nearest_in_the_slab_ang": ["Si 2.71, Si 2.88, Ti 2.95, Si 3.07", "Si 2.72, Si 2.82, Si 2.94, Ti 2.96"], "heights_over_the_clean_slab's_highest_atom_but_H_ang": [2.26, 1.45], "slab_bonds_parted": {"Si–Si": 4, "Si–Ti": 2}, "largest_move_of_a_slab_atom_but_H_ang": 1.61, "bader_charge_e": 0.29, "atoms'_Hirshfeld_moments_muB": [0.0, 0.0], "moment_of_the_cell_muB": 1.2, "work_function_eV": 4.07, "distance_to_its_periodic_image_ang": 9.2, "atoms_from_its_middle_ang": ["In 1.69 0.30 0.40", "In -1.69 -0.30 -0.40"], "nearest_slab_atoms_ang": ["Si 1.97 -2.04 -0.93", "Si 0.35 -0.81 -2.13", "Si -2.37 1.97 -1.93", "Si 3.32 1.09 -1.84", "Si -3.07 -2.42 -1.91", "Ti 0.56 1.72 -1.93", "Ti -4.22 -0.07 -1.92"]}}, "lone_adatom": {"binding_against_the_free_atom_eV": {"r²SCAN+rVV10": 2.57, "RPBE": 1.91, "PBEsol": 2.63}, "in_r²SCAN+rVV10": {"each_atom's_nearest_in_the_slab_ang": ["Si 2.69, Si 2.71"], "heights_over_the_clean_slab's_highest_atom_but_H_ang": [2.25], "largest_move_of_a_slab_atom_but_H_ang": 0.16, "bader_charge_e": 0.03, "atoms'_Hirshfeld_moments_muB": [0.0], "moment_of_the_cell_muB": 0.0, "work_function_eV": 4.05}}, "free_atom's_unpaired_electrons": {"r²SCAN+rVV10": 1.0, "RPBE": 1.0, "PBEsol": 1.0}, "clean_slab_in_r²SCAN+rVV10": {"work_function_eV": 3.84}, "notes_on_the_results": {"doubts": ["With 1 and 2 In a reacted structure lies lower in r²SCAN+rVV10, so the intact ones that the energies use are only metastable."]}, "run_times": ["relaxations with a learned potential, and not DFT, 5 runs (97 to 98 atoms): 1 to 16 s each on one shared H100.", "search for a cluster's structures on the learned potential PET-MAD-S v1.6.0, 2 runs (97 to 98 atoms): 155 to 309 s each on 8 vCPUs (Intel Xeon).", "search for a cluster's structures on the learned potential PET-OMat-S v1.0.0, 2 runs (97 to 98 atoms): 182 to 254 s each on 8 vCPUs (AMD EPYC).", "r²SCAN+rVV10 points of a first look at a cluster, in the DFT code, 13 runs (97 to 98 atoms): 10 to 15 s each on one H100.", "r²SCAN+rVV10 points of a first look at a cluster (first steps chosen on PET-MAD-S v1.6.0, corrected to them), in the DFT code, 8 runs (97 to 98 atoms): 20 to 27 s each on one H100.", "r²SCAN+rVV10 points of a first look at a cluster (first steps chosen on PET-OMat-S v1.0.0, corrected to them), in the DFT code, 5 runs (97 to 98 atoms): 16 to 17 s each on one H100.", "r²SCAN+rVV10 points that relax a cluster (first steps chosen on PET-MAD-S v1.6.0, corrected to them), in the DFT code, 3 runs (97 to 98 atoms): 16 to 23 s each on one H100.", "r²SCAN+rVV10 points that relax a cluster, with the search for lower states (first steps chosen on PET-OMat-S v1.0.0, corrected to them), in the DFT code (98 atoms): 50 s on one H100.", "r²SCAN+rVV10 points that relax a cluster, with the search for lower states (first steps chosen on PET-MAD-S v1.6.0, corrected to them), in the DFT code, 5 runs (97 to 98 atoms): 52 to 86 s each on one H100.", "r²SCAN+rVV10 points that relax a cluster, with the search for lower states, in the DFT code, 3 runs (97 to 98 atoms): 54 to 82 s each on one H100.", "RPBE points that relax a cluster, with the search for lower states (first steps chosen on PET-OMat-S v1.0.0, corrected to them), in the DFT code (98 atoms): 31 s on one H100.", "PBEsol points that relax a cluster, with the search for lower states (first steps chosen on PET-OMat-S v1.0.0, corrected to them), in the DFT code (98 atoms): 28 s on one H100.", "r²SCAN+rVV10 single points of a cluster lifted off its slab, with the search for lower states, in the DFT code, 2 runs (2 atoms): 11 to 12 s each on one H100.", "RPBE points that relax a cluster, with the search for lower states (first steps chosen on PET-MAD-S v1.6.0, corrected to them), in the DFT code, 2 runs (97 to 98 atoms): 31 to 33 s each on one H100.", "PBEsol points that relax a cluster, with the search for lower states (first steps chosen on PET-MAD-S v1.6.0, corrected to them), in the DFT code, 2 runs (97 to 98 atoms): 33 to 34 s each on one H100.", "r²SCAN+rVV10 relaxation of a clean slab (96 atoms): 940 s on 16 vCPUs (AMD EPYC).", "test of whether clusters break a slab's bonds, on the learned potential PET-MAD-S v1.6.0 (100 atoms): 128 s on 4 vCPUs (Intel Xeon).", "test of whether clusters break a slab's bonds, on the learned potential PET-OMat-S v1.0.0 (100 atoms): 54 s on 4 vCPUs (Intel Xeon).", "drawing of a cluster's random starts, 14 runs (97 to 102 atoms): 2 to 3 s each on 4 vCPUs (AMD EPYC, Intel Xeon).", "RPBE relaxation of a clean slab, 2 runs (96 atoms): 62 to 275 s each on 16 vCPUs (AMD EPYC).", "PBEsol relaxation of a clean slab, 2 runs (96 atoms): 104 to 673 s each on 16 vCPUs (Intel Xeon).", "r²SCAN+rVV10 single point of a clean slab, with the search for lower states, in the DFT code (96 atoms): 732 s on 16 vCPUs (AMD EPYC).", "r²SCAN+rVV10 states of a free atom in the DFT code (1 atoms): 169 s on 8 vCPUs (AMD EPYC).", "RPBE single point of a clean slab, with the search for lower states, in the DFT code (96 atoms): 512 s on 16 vCPUs (AMD EPYC).", "RPBE states of a free atom in the DFT code (1 atoms): 86 s on 8 vCPUs (AMD EPYC).", "PBEsol single point of a clean slab, with the search for lower states, in the DFT code (96 atoms): 414 s on 16 vCPUs (Intel Xeon).", "PBEsol states of a free atom in the DFT code (1 atoms): 49 s on 8 vCPUs (AMD EPYC)."]}